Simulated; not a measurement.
{"film": "amorphous In–Ga oxide (In:Ga = 1:2)", "defect": "an oxygen vacancy", "series": "Oxygen vacancies in amorphous In–Ga oxide (In:Ga = 1:2), from site to site", "method": "Plane-wave PAW DFT in our DFT code, at the one k-point (¼, ¼, ¼) and at the film's own fixed lattice. r²SCAN found the structures, with the middle of a smooth cutoff at 330 eV in the searches and then at 540 eV. HSE06, DD-PBE0 and HISS are single points at those structures, at 510 eV. DD-PBE0 has 1/ε∞ = 0.284 of exact exchange, by the film's calculated ε∞, and HISS is a double range-separated hybrid. An even number of electrons was relaxed without spin, and then tested for a lower magnetic state in r²SCAN, but in the hybrids only at saddles with a narrow gap. \"HSE06, relaxed\" is no single point, but has each structure converged again in HSE06. At each charge DFT relaxed starting structures about the site, and for a full shell that stayed there a learned potential proposed more. The lowest form at the site was taken, which needn't be the lowest in the cell. Where hops were searched, it then settled, step by step, into any lower minimum that it reaches with its electrons kept, either over less than 0.2 eV or, if that minimum is no hop away, by a way no higher than its lowest hop. Values are for the settled form unless they say otherwise. A vacancy lies at that O site of the perfect film which is left over when all O are matched to those by the least movement, so it can move while trapped electrons stay on some of the same metals. An ionised one often settles at another site, and its main level then includes that move. Annealing, which wasn't done, would let an ionised one find lower sites and the glass close up further about it, and so raise its levels. A hop moves an O or H by over 1.5 Å to another site, or changes what an H is bonded to. It keeps any trapped electrons at every minimum and saddle on its way, and in r²SCAN has a barrier back of at least 0.15 eV. Its barrier is r²SCAN's highest saddle over the start, with no zero-point energy or correction for images. Where it has several, those within 0.1 eV of that one were tested too, and some lower ones, as where its prefactor is large. Its rate adds the waiting time over any of them that lengthens the wait by a quarter or more in some method. An untested one may still be the slowest. A rate is along that one way, and counts no time in any minimum but the start. A hop's end may fall further. A single hop may be undone, so these aren't the activation energies of diffusion. Climbing-image nudged elastic bands (NEBs) ran towards the likeliest neighbouring minima. A saddle was sought at each hump, and any that converged was relaxed down both sides, until saddles, or NEBs with no hump, joined the two ends, or a few rounds had run. The lowest hops found are given, with each sort of end in turn. Rates are from harmonic transition-state theory with quantum modes and no thermal expansion, times Skodje and Truhlar's tunnelling factor for a parabolic barrier. A prefactor is one saddle's rate divided by exp(−barrier/kT), so it includes the zero-point energy, which the barrier leaves out. Every method's rate has r²SCAN's prefactor, in which any other mode within 15 cm⁻¹ of zero counts as 15. The modes are the whole cell's, at the lower cutoff. Structures and charges are r²SCAN's. In, Ga and Zn count as bonded to O within 2.65, 2.35 and 2.5 Å, and to H within 2.45, 2.2 and 2.25. A bond to O is broken or made if it passes that by 0.15 Å on both sides. Coordinates are in Å from the O, the vacant site, the H or the middle of two H.", "film's_making": "The film is modelled by 8 cubic, periodic and stoichiometric cells of 180 atoms, with no surface and no hydrogen of their own. A learned potential cooled each from a melt, at 10 K/ps from 1,900 to 700 K, at no pressure. r²SCAN relaxed the cells to zero pressure, though a cube keeps a shear stress of about 1 GPa, and aged them: it put a vacancy (neutral, and +2) or a proton at each O, or a hydride beside each metal atom, relaxed, undid that and relaxed again, and kept any form that was over 0.04 eV lower with no O–O or metal–metal bond. A wider search can still find lower ones. A sputtered or ALD film isn't made so, and its structure may differ.", "known_errors": "At 34 sites r²SCAN's search was repeated with twice the effort and another seed. Of their 50 lowest barriers, 37 stayed within 0.05 eV. The rest moved by a median of 24%, and three several-fold, mostly as the defect began in another form. At the full cutoff and with opposite finite differences, 12 hops' r²SCAN prefactors moved by 0.08 of a decade (root mean square; 20%), but the harmonic approximation itself wasn't tested. Converged again in cells eight times as large, in r²SCAN at the lower cutoff, 61 barriers moved by 0.10 eV (root mean square; 12% of their mean), and most where the defect rearranges the film widely. Nine more had saddles whose filled level lay over r²SCAN's conduction edge or within 0.3 eV of it, and at least four of those ionised. Even with their electrons kept at the defect, the nine fell by 25% on average (17% in HSE06 at those structures), and two by over 75%. At the same structures, 31 r²SCAN barriers differed in VASP by 0.05 eV (root mean square; 6%). Against the RPA at the same structures, 36 barriers of defects with H were on average 12% lower in r²SCAN, and 7 to 8% in HSE06 and DD-PBE0, while HISS's scattered by 12%. For 24 of bare vacancies, the root mean square difference was 5% in HSE06 and DD-PBE0, 10% in r²SCAN and 14% in HISS. ", "lab_check": "We found no measured barrier or rate that is known to be this defect's, so these values are unchecked. Models of films' anneals and transistors' drift that were built on like calculations have missed their tests against measurements.", "cell": {"atoms": "In24 Ga48 O108", "side_Å": 12.97, "film's_density_g/cm³": 5.82}, "site": "cell 3, site 121 (InGa2), an O that was chosen at random, apart from its cell's others", "charges": [{"charge": "+2", "start": {"vacant_O_site_in_the_perfect_film,_which_isn't_the_chosen_one": {"its_metals_(and_how_many_O_each_has)": "Ga at 1.91 Å (5 O), Ga at 2.00 Å (5 O), In at 2.08 Å (5 O), In at 2.39 Å (7 O)", "Bader_charge_e": -1.31, "electron's_potential_energy_over_the_mean_at_O_eV": 0.25}}, "search": "29 relaxations at neighbouring places, 85 NEBs and 97 saddles", "hops": [{"hop": "the vacancy moves", "saddles_on_the_way": 1, "film's_change": {"furthest_move": "O by 1.80 Å", "move_over_0.5_Å": "1 O", "bonds_broken": "1 In–O and 1 Ga–O", "bonds_made": "1 In–O and 2 Ga–O"}, "saddle": {"its_unstable_mode_moves_most": "O", "moving_O's_metals": "Ga at 1.91 Å (5 O), In at 2.03 Å (5 O), In at 2.25 Å (6 O)", "atoms_within_3.5_Å_of_the_moving_O_xyz": "O 0.00 0.00 0.00; Ga 0.48 1.40 -1.21; In -0.07 -1.22 1.62; In -1.98 -0.61 -0.89; O -0.84 0.59 -2.26; O 2.22 1.40 -0.19; O -1.35 -2.39 0.35; In 2.80 -0.63 -0.26; O 1.51 -2.36 0.67; O -0.32 3.02 -0.71; O -1.86 -0.43 2.55; O -3.04 0.95 0.20; Ga -2.32 1.27 1.90; O 1.88 0.82 2.70; O -0.88 2.21 2.43", "imaginary_wavenumber_cm⁻¹": 88}, "end": {"metals_about_the_emptied_site": "InGa2"}, "end_over_the_start_eV": {"r²SCAN": -0.06, "HSE06": -0.13, "DD-PBE0": -0.13, "HISS": -0.12, "HSE06, relaxed": -0.12}, "barrier_eV": {"r²SCAN": 0.25, "HSE06": 0.28, "DD-PBE0": 0.29, "HISS": 0.36, "HSE06, relaxed": 0.29}, "barrier's_range_across_methods": {"eV": 0.11, "percent_of_their_mean": 36}, "zero-point_change_eV": -0.03, "rates": {"100 °C": {"prefactor_THz": 4.5, "log10_of_the_rate_per_second": {"r²SCAN": 9.2, "HSE06": 8.9, "DD-PBE0": 8.7, "HISS": 7.8, "HSE06, relaxed": 8.7}, "range_in_decades": 1.4}, "250 °C": {"prefactor_THz": 4.0, "log10_of_the_rate_per_second": {"r²SCAN": 10.2, "HSE06": 9.9, "DD-PBE0": 9.8, "HISS": 9.1, "HSE06, relaxed": 9.8}, "range_in_decades": 1.0}, "400 °C": {"prefactor_THz": 3.8, "log10_of_the_rate_per_second": {"r²SCAN": 10.7, "HSE06": 10.5, "DD-PBE0": 10.4, "HISS": 9.9, "HSE06, relaxed": 10.4}, "range_in_decades": 0.8}}}, {"hop": "the vacancy moves", "saddles_on_the_way": 3, "at_the_highest": "a rearrangement on the way", "film's_change": {"furthest_move": "O by 1.73 Å", "move_over_0.5_Å": "4 O, 1 Ga and 2 In", "bonds_broken": "1 In–O and 4 Ga–O", "bonds_made": "4 In–O and 4 Ga–O"}, "saddle": {"its_unstable_mode_moves_most": "O", "moving_O's_metals": "Ga at 1.90 Å (5 O), In at 2.12 Å (5 O), Ga at 2.27 Å (5 O), Ga at 2.35 Å (5 O)", "atoms_within_3.5_Å_of_the_moving_O_xyz": "O 0.00 0.00 0.00; Ga -0.56 1.09 1.46; In 2.00 -0.16 -0.67; Ga -0.11 -2.27 -0.02; Ga -1.14 1.45 -1.45; O -1.84 -0.06 -2.17; O -1.74 -2.11 0.86; O 1.68 -2.29 -0.57; O -1.74 2.33 0.10; O 0.49 1.58 -2.43; O 0.50 0.35 2.88; O -2.31 0.43 1.90; O 2.55 1.79 0.11; Ga -3.16 -0.83 0.52; O 0.21 2.78 1.78; O -1.11 -2.80 -1.58"}, "end": {"metals_about_the_emptied_site": "In2Ga"}, "end_over_the_start_eV": {"r²SCAN": 0.73, "HSE06": 0.94, "DD-PBE0": 1.01, "HISS": 1.3, "HSE06, relaxed": 0.93}, "barrier_eV": {"r²SCAN": 0.88, "HSE06": 1.16, "DD-PBE0": 1.25, "HISS": 1.61, "HSE06, relaxed": 1.17}, "barrier's_range_across_methods": {"eV": 0.72, "percent_of_their_mean": 60}, "notes": ["It has no rates, as the start or the saddle has another imaginary mode, or the saddle none."]}, {"hop": "the vacancy moves", "saddles_on_the_way": 3, "film's_change": {"furthest_move": "O by 2.28 Å", "move_over_0.5_Å": "6 O, 2 Ga and 1 In", "bonds_broken": "3 In–O and 4 Ga–O", "bonds_made": "2 In–O and 2 Ga–O"}, "saddle": {"its_unstable_mode_moves_most": "O", "moving_O's_metals": "Ga at 1.82 Å (4 O), In at 2.09 Å (6 O)", "atoms_within_3.5_Å_of_the_moving_O_xyz": "O 0.00 0.00 0.00; Ga -0.55 0.15 1.73; In -0.67 -1.73 -0.98; Ga 2.00 0.38 -1.27; O 0.83 -0.71 -2.45; O 1.35 2.11 -0.96; O 0.04 -1.48 2.33; O 0.61 1.35 2.49; O 2.52 -1.48 -0.80; In 1.00 2.72 0.98; In 1.76 -2.17 1.25; O -2.42 -0.78 -1.83; O -2.03 -2.34 0.67; O -2.33 0.31 2.19; Ga -2.59 1.03 -1.64; O 0.31 -3.34 0.08; O -1.18 1.50 -2.81; Ga -0.01 2.73 -2.09", "imaginary_wavenumber_cm⁻¹": 72}, "end": {"metals_about_the_emptied_site": "InGa3"}, "end_over_the_start_eV": {"r²SCAN": 0.77, "HSE06": 0.82, "DD-PBE0": 0.86, "HISS": 1.0, "HSE06, relaxed": 0.8}, "barrier_eV": {"r²SCAN": 0.97, "HSE06": 1.05, "DD-PBE0": 1.1, "HISS": 1.27, "HSE06, relaxed": 1.05}, "barrier's_range_across_methods": {"eV": 0.3, "percent_of_their_mean": 27}, "zero-point_change_eV": -0.06, "rates": {"100 °C": {"prefactor_THz": 25.0, "log10_of_the_rate_per_second": {"r²SCAN": 0.3, "HSE06": -0.8, "DD-PBE0": -1.4, "HISS": -3.7, "HSE06, relaxed": -0.8}, "range_in_decades": 4.0}, "250 °C": {"prefactor_THz": 20.0, "log10_of_the_rate_per_second": {"r²SCAN": 3.9, "HSE06": 3.2, "DD-PBE0": 2.7, "HISS": 1.1, "HSE06, relaxed": 3.2}, "range_in_decades": 2.8}, "400 °C": {"prefactor_THz": 18.0, "log10_of_the_rate_per_second": {"r²SCAN": 6.0, "HSE06": 5.4, "DD-PBE0": 5.0, "HISS": 3.8, "HSE06, relaxed": 5.4}, "range_in_decades": 2.2}}}]}, {"charge": "0", "start": {"vacant_O_site_in_the_perfect_film": {"its_metals_(and_how_many_O_each_has)": "Ga at 1.82 Å (4 O), Ga at 1.87 Å (5 O), In at 2.08 Å (5 O)", "Bader_charge_e": -1.31, "electron's_potential_energy_over_the_mean_at_O_eV": 0.11}, "trapped_electrons": {"of_the_highest_filled_level": "Ga with 3 O has 21% (and gains 0.65 e), In with 5 O has 15% (and gains 0.46 e)", "closest_of_those_metals": "Ga–In at 2.71 Å, against 3.38 in the perfect film"}}, "search": "14 relaxations at neighbouring places, 13 NEBs and 16 saddles", "ionising": "It can give electrons to the conduction band. In r²SCAN the lowest such way found has its top 0.57 eV over the start. That is only an upper bound, and has no rate, since the band lies well over its true edge at this k-point.", "hops": "None with a converged saddle and its electrons trapped all the way was found within about 3.5 eV, which doesn't show that there is none."}], "note_on_the_runs": "A run of rough relaxations has up to four, with the time of all and the steps of the longest.", "run_times": ["rough r²SCAN relaxations of a search, in our DFT code, 12 runs (179 atoms): 56 to 488 s each on 8 vCPUs (AMD EPYC, Intel Xeon).", "rough r²SCAN bands, with their saddles and descents, in our DFT code, 98 runs (179 atoms): 131 to 3,060 s each on 8 vCPUs (AMD EPYC, Intel Xeon).", "rough r²SCAN relaxations of a search, in our DFT code, 4 runs (179 atoms): 156 to 645 s each on 4 vCPUs (AMD EPYC, Intel Xeon).", "r²SCAN saddle search and single point, in our DFT code, 4 runs (179 atoms): 326 to 818 s each on 8 vCPUs (AMD EPYC, Intel Xeon).", "single points in HSE06, DD-PBE0, HISS, with the search for lower states, in our DFT code, 4 runs (179 atoms): 41 to 50 s each on one H100.", "HSE06 saddle search and single point, in our DFT code, 3 runs (179 atoms): 29 to 35 s each on one H100.", "r²SCAN relaxation and single point, in our DFT code, 3 runs (179 atoms): 230 to 760 s each on 8 vCPUs (AMD EPYC, Intel Xeon).", "single points in HSE06, DD-PBE0, HISS, with the search for lower states, in our DFT code, 2 runs (179 atoms): 579 to 742 s each on 16 vCPUs (AMD EPYC).", "HSE06 relaxation and single point, in our DFT code, 3 runs (179 atoms): 22 to 27 s each on one H100.", "the whole cell's rough r²SCAN force constants, by finite differences, in our DFT code, 4 runs (179 atoms): 208 to 277 s each on one H100."]}